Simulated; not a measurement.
{"formula": "La10Si8N3", "space_group": "P-62m", "property": "plasma frequency and Fermi velocity", "method": {"name": "r²SCAN", "program": "The DFT code and BoltzTraP2 26.3.1", "known_error": "In our tests on 28 metals, its plasma frequencies missed the measured ones by 13% in the median and were mostly too high, most of all in the magnets Fe and FeSn, at 1.7 and 2.6 times the measured."}, "notes": ["BoltzTraP2 interpolated the bands from 660 irreducible k-points. The sums over the Fermi surface are at 300 K, without spin–orbit coupling. The plasma frequency is Drude's, unscreened. All electrons are taken to have one mean free path λ, which isn't calculated. Correlations that make electrons heavier are left out."], "values": {"plasma_frequency_eV": 1.58, "rms_fermi_velocity_1e5_m_per_s": 2.79, "resistivity_times_mean_free_path_1e-16_ohm_m2": 57.8, "lowest_plasma_frequency_eV": 1.37, "highest_plasma_frequency_eV": 1.93, "resistivity_times_mean_free_path_along_best_axis_1e-16_ohm_m2": 40.1, "resistivity_times_mean_free_path_along_worst_axis_1e-16_ohm_m2": 74.2}, "structure": {"cell": {"a": 11.148, "c": 4.673}, "sites": [["La", "1a", 0, 0, 0], ["La", "3g", 0.492, 0, 0.5], ["La", "6j", 0.196, 0.7768, 0], ["Si", "2d", "1/3", "2/3", 0.5], ["Si", "3g", 0.2127, 0, 0.5], ["Si", "3g", 0.7899, 0, 0.5], ["N", "3f", 0.5402, 0, 0]], "relaxed_in": "r²SCAN", "starting_structure": "a guess, made by putting other elements into another crystal's structure, and relaxing or resizing it with learned potentials"}, "ground_state": {"method": "r²SCAN", "program": "dft", "energy_above_hull_meV_per_atom": 0, "magnetic_order": "none"}, "notes_on_the_results": {"notes": ["The plasma frequency is 1.37 eV in the ab plane and 1.93 along c, with a root mean square of 1.58. On their own k-mesh, these sums have 0.29 states per eV and atom at the Fermi level.", "The resistivity times λ is 74.2 × 10⁻¹⁶ Ω m² in the ab plane and 40.1 along c, with a harmonic mean of 57.8."]}, "run_times": {"this_property": ["r²SCAN single point with band energies, 9 runs (21 atoms, 144 k-points): from 25 s (bands at 30 k-points) to 2.2 min (bands at 660 k-points) on 16 vCPUs (AMD EPYC), summing to 12 min.", "BoltzTraP2, band interpolation and Boltzmann transport, 5 runs (21 atoms): from 3 s (8 bands, 30 irreducible k-points) to 8 s (9 bands, 660 irreducible k-points) on 4 vCPUs (AMD EPYC), summing to 21 s.", "Together these used 3.2 vCPU-hours."]}}